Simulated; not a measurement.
{"formula": "KS2F9", "space_group": "P-1", "property": "Bader charges", "method": {"name": "r²SCAN+rVV10, with Bader's analysis of the density", "program": "our DFT code", "known_error": "In our tests on over 100 crystals, our DFT code's and VASP's mean charges of an element differed by 0.01 e in the median, and by about 0.3 e at most, in perchlorates, where our DFT code's match a calculation with all the electrons."}, "notes": ["Sites are numbered by element in the order of the structure's list, and are given only where an element's atoms differ by 0.05 e or more.", "A Bader charge is not an oxidation state: in a salt it's usually smaller, and in an alloy it also counts how the atoms share the space.", "Our own script averages the atoms' charges, and gives any maximum of the density on a bond between two like atoms of a non-metal or metalloid to those atoms.", "The remaining notes are on the crystal's structure and ground state.", "The gap of a halide in r²SCAN+rVV10 is typically 25 to 35% too narrow, by our tests."], "structure": {"cell": {"a": 4.531, "b": 8.598, "c": 9.248, "alpha": 107.42, "beta": 90.85, "gamma": 98.88}, "sites": [["K", "2i", 0.1774, 0.2942, 0.0276], ["S", "2i", 0.1008, 0.4039, 0.6897], ["S", "2i", 0.4045, 0.9508, 0.7163], ["F", "2i", 0.1036, 0.724, 0.4584], ["F", "2i", 0.0729, 0.4398, 0.3257], ["F", "2i", 0.1654, 0.6331, 0.2073], ["F", "2i", 0.1445, 0.9397, 0.8546], ["F", "2i", 0.2792, 0.5442, 0.8846], ["F", "2i", 0.2282, 0.2322, 0.7282], ["F", "2i", 0.3151, 0.0378, 0.3908], ["F", "2i", 0.3945, 0.919, 0.1473], ["F", "2i", 0.4947, 0.7897, 0.7367]], "relaxed_in": "r²SCAN+rVV10", "starting_structure": "a guess, made by putting other elements into another crystal's structure, and relaxing or resizing it with learned potentials"}, "values": {"mean_charges_e": {"K": 0.92, "S": 2.57, "F": -0.67}, "charges_of_unlike_sites_e": {"S1": 2.46, "S2": 2.68}, "mean_basin_volumes_Å3": {"K": 18.4, "S": 10.3, "F": 14.2}}, "ground_state": {"method": "r²SCAN+rVV10", "program": "our DFT code", "energy_above_hull_meV_per_atom": 41, "magnetic_order": "none"}, "run_times": {"this_property": ["Our DFT code, r²SCAN+rVV10 single point with Bader charges (24 atoms, 112 k-points): 32 s on 16 vCPUs (Intel Xeon)."]}}